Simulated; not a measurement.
{"formula": "PaCm4O10", "space_group": "I4/mmm", "property": "band gap", "method": {"name": "HSE06, without phonons or spin–orbit coupling", "program": "dft"}, "notes": ["HSE06 exaggerates a metal's splitting of the spins, and can make a half-metal of one that really has no such gap, or no moments.", "The calculation keeps the crystal's symmetry, so it could miss a gap that needs orbitals or charges to order, or atoms to pair.", "The remaining notes are on the crystal's structure and ground state.", "Nearly all the compounds of Cm from which the hull is built are copies of like elements' compounds, so a missing competing phase is likelier than usual.", "Few compounds of Pa have been made, so a missing competing phase is likelier than usual.", "A partly filled 5f shell has several states in r²SCAN, and a calculation can end in one that is up to 0.1 eV per atom above the lowest, with another gap and another ranking of the magnetic orders.", "The ground state's moments on curium are the spins alone, without the orbital moments that spin–orbit coupling brings. The real moments on curium, and their order, may be quite different, or they may vanish.", "r²SCAN can choose the wrong magnetic order in a metal."], "caution": "Some of these results are doubtful; see the notes after them.", "structure": {"cell": {"a": 3.828, "c": 27.337}, "sites": [["Pa", "2a", 0, 0, 0], ["Cm", "4e", 0, 0, 0.2004], ["Cm", "4e", 0, 0, 0.3979], ["O", "4d", 0, 0.5, 0.25], ["O", "8g", 0, 0.5, 0.0468], ["O", "8g", 0, 0.5, 0.1497]], "relaxed_in": "r²SCAN", "starting_structure": "a guess, made by putting other elements into another crystal's structure, with its cell estimated from like compounds, by learned potentials and a fit to DFT's volumes"}, "values": {"band_gap_eV": 0.0, "gap_of_one_spin_eV": 4.53}, "ground_state": {"method": "r²SCAN", "program": "dft", "energy_above_hull_meV_per_atom": 12, "band_gap_eV": 0.0, "band_gap_with_spin_orbit_eV": 0.0, "magnetic_order": "ferromagnetic", "kind_of_order_is_decided_in_this_method": false}, "notes_on_the_results": {"notes": ["It is a half-metal in HSE06: the minority spin has a gap of 4.53 eV, with the Fermi level about 1.4 eV above the gap's lower edge.", "In r²SCAN it is a half-metal too.", "The remaining notes are on the crystal's structure and ground state.", "The crystal lies 12 meV per atom above another structure of this formula, one built by analogy in space group C2/m.", "The magnetic order is undecided, since the lowest states are too close to rank with confidence.", "r²SCAN puts the filled 5f levels of protactinium and curium too high and the empty ones too low, which can close a gap, and then makes its magnetic order unreliable. Such salts are usually insulators, so the real crystal may well have a gap."], "on_the_method": {"known_error": "In our tests HSE06 and r²SCAN disagreed on which magnets are half-metals, as on Co₂MnSi and Co₂FeSi, and we have no test of one spin's gap against measurement."}}, "run_times": {"this_property": ["HSE06 single point with band energies, 2 runs (15 atoms, 81 k-points, bands at 9 k-points, spin-polarised): 5.5 to 10 min each on 16 vCPUs.", "PBEsol+U single point, 3 runs (15 atoms, 25 k-points, spin-polarised): 6 to 10 s each on 4 vCPUs (AMD EPYC), summing to 23 s.", "PBEsol+U search for the lowest filling of the orbitals (15 atoms, 25 k-points, spin-polarised, light settings): 6 s on 4 vCPUs (AMD EPYC).", "Together these used 4.2 vCPU-hours."]}}